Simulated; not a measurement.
{"series": "Ordered monolayers: R = undecyl; bare anatase TiO₂(101); 5.17 molecules per nm²", "what_changes": "the head", "about": "These values are gathered from the members' own records, and the series may have further members that aren't given here. A pair of members is compared in the methods that have both. The methods disagree on it if two put it in opposite orders, each by more than any stated margin, and it's otherwise too close to tell if one is within that margin. Signs are counted likewise. A percentage is null where the mean size is within the margin. Agreement between methods doesn't show that they're right.", "quantities": [{"quantity": "the energy of the equation, per molecule, in eV", "methods_and_checks": ["Plane-wave PAW DFT in VASP 6.6.1, at 0 K with no vibrations. rev-vdW-DF2 relaxed the structures, and r²SCAN+rVV10, optB88-vdW and BEEF-vdW are single points on those. These calculations missed our marks against measured monolayers, as their changes of work function are off by 69 to 87%, mostly too negative, and their energies are unchecked. A second, harder search of 55 random layers found a packing over 0.1 eV lower for 3 of them, by up to 0.3 eV (16%). It moved their changes of work function, which depend strongly on the packing, by about 0.14 eV (12%) on average, and by up to 1.6 eV."], "members": [{"member": "R–COOH → RCOO* + H*", "rev-vdW-DF2": -2.07, "r²SCAN+rVV10": -2.23, "optB88-vdW": -2.59, "BEEF-vdW": -1.37}, {"member": "R–PO(OH)₂ → RPO₃H* + H*", "note": "Protons moved as it relaxed. In each cell the molecules have given 1 to the face, where by the equation they give 2. The values are of the relaxed structure.", "rev-vdW-DF2": -2.73, "r²SCAN+rVV10": -2.94, "optB88-vdW": -3.26, "BEEF-vdW": -1.93}, {"member": "R–SH → RS* + H*", "note": "Protons moved as it relaxed. In each cell the molecules have given 1 to the face, where by the equation they give 2. The values are of the relaxed structure.", "rev-vdW-DF2": -1.59, "r²SCAN+rVV10": -1.73, "optB88-vdW": -2.05, "BEEF-vdW": -0.9}], "agreement": {"margin": 0.1, "all methods": {"on_each_member's_sign": {"agree": 3, "disagree": 0}, "on_each_pair's_order": {"agree": 3, "disagree": 0}}, "r²SCAN+rVV10 against rev-vdW-DF2": {"on_each_member's_sign": {"agree": 3, "disagree": 0}, "on_each_pair's_order": {"agree": 3, "disagree": 0}, "mean_difference": -0.17, "mean_absolute_difference_as_percent_of_the_mean_size": 8.0, "mean_absolute_difference_in_changes_between_members_as_percent_of_their_mean_size": 6.1}, "optB88-vdW against rev-vdW-DF2": {"on_each_member's_sign": {"agree": 3, "disagree": 0}, "on_each_pair's_order": {"agree": 3, "disagree": 0}, "mean_difference": -0.503, "mean_absolute_difference_as_percent_of_the_mean_size": 23.6, "mean_absolute_difference_in_changes_between_members_as_percent_of_their_mean_size": 6.1}, "BEEF-vdW against rev-vdW-DF2": {"on_each_member's_sign": {"agree": 3, "disagree": 0}, "on_each_pair's_order": {"agree": 3, "disagree": 0}, "mean_difference": 0.73, "mean_absolute_difference_as_percent_of_the_mean_size": 34.3, "mean_absolute_difference_in_changes_between_members_as_percent_of_their_mean_size": 9.6}}}, {"quantity": "the change of work function, in eV", "methods_and_checks": ["Plane-wave PAW DFT in VASP 6.6.1, at 0 K with no vibrations. rev-vdW-DF2 relaxed the structures, and r²SCAN+rVV10, optB88-vdW and BEEF-vdW are single points on those. These calculations missed our marks against measured monolayers, as their changes of work function are off by 69 to 87%, mostly too negative, and their energies are unchecked. A second, harder search of 55 random layers found a packing over 0.1 eV lower for 3 of them, by up to 0.3 eV (16%). It moved their changes of work function, which depend strongly on the packing, by about 0.14 eV (12%) on average, and by up to 1.6 eV."], "members": [{"member": "R–COOH → RCOO* + H*", "rev-vdW-DF2": -0.87, "r²SCAN+rVV10": -0.8, "optB88-vdW": -0.86, "BEEF-vdW": -0.77}, {"member": "R–PO(OH)₂ → RPO₃H* + H*", "note": "Protons moved as it relaxed. In each cell the molecules have given 1 to the face, where by the equation they give 2. The values are of the relaxed structure.", "rev-vdW-DF2": -1.45, "r²SCAN+rVV10": -1.43, "optB88-vdW": -1.46, "BEEF-vdW": -1.4}, {"member": "R–SH → RS* + H*", "note": "Protons moved as it relaxed. In each cell the molecules have given 1 to the face, where by the equation they give 2. The values are of the relaxed structure.", "rev-vdW-DF2": -1.4, "r²SCAN+rVV10": -1.37, "optB88-vdW": -1.4, "BEEF-vdW": -1.36}], "agreement": {"margin": 0.3, "all methods": {"on_each_member's_sign": {"agree": 3, "disagree": 0}, "on_each_pair's_order": {"agree": 2, "disagree": 0, "too_close_to_tell": 1}}, "r²SCAN+rVV10 against rev-vdW-DF2": {"on_each_member's_sign": {"agree": 3, "disagree": 0}, "on_each_pair's_order": {"agree": 2, "disagree": 0, "too_close_to_tell": 1}, "mean_difference": 0.04, "mean_absolute_difference_as_percent_of_the_mean_size": 3.2, "mean_absolute_difference_in_changes_between_members_as_percent_of_their_mean_size": 8.6}, "optB88-vdW against rev-vdW-DF2": {"on_each_member's_sign": {"agree": 3, "disagree": 0}, "on_each_pair's_order": {"agree": 2, "disagree": 0, "too_close_to_tell": 1}, "mean_difference": 0.0, "mean_absolute_difference_as_percent_of_the_mean_size": 0.5, "mean_absolute_difference_in_changes_between_members_as_percent_of_their_mean_size": 3.4}, "BEEF-vdW against rev-vdW-DF2": {"on_each_member's_sign": {"agree": 3, "disagree": 0}, "on_each_pair's_order": {"agree": 2, "disagree": 0, "too_close_to_tell": 1}, "mean_difference": 0.0633, "mean_absolute_difference_as_percent_of_the_mean_size": 5.1, "mean_absolute_difference_in_changes_between_members_as_percent_of_their_mean_size": 10.3}}}]}